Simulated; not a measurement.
{"material": "Pnma YScO₃(001) on R-3m CaCN₂(11-20)", "family": "junctions of semiconductors and insulators", "design": {"substrate": "CaCN2", "film": "YScO3", "fit": 1}, "method": "One abrupt interface between two stoichiometric slabs in vacuum, at 0 K, with the film strained to the substrate. Indices are on the axes of each space group's standard setting. Each crystal was relaxed beforehand in r²SCAN+rVV10 in VASP. The learned potential PET-MAD ranked its faces and endings, and with D3 chose the arrangement, and but for magnetic metals and some other magnets set the film's thinning and inner displacements and each slab's far face, which DFT holds as they are. r²SCAN+rVV10 in our DFT code (PAW, 480 eV, dipole correction) relaxed up to 6 Å on each side of the interface, and the same atoms of each slab alone, for up to three pairs of endings. The values are those of the pair with the highest work of separation less the cost of its two cuts, which is the potential's less what the bare slabs gain in DFT. Band edges are those of the unstrained bulk crystals in HSE06, plus any spin–orbit shift from r²SCAN in VASP, lined up by the atoms' potentials in each slab's middle, and followed to the interface along any field there.", "check_against_measurements": {"summary": "The valence offsets were compared with published measurements on 103 pairs, whatever face was measured, and the conduction offsets on 40, many of them derived from measured gaps. They were 0.91 and 0.93 eV off (root mean square). Half of the valence offsets were within 0.38 eV, but 19 missed by over 1 eV, and the worst by 3.9 eV. Sorted afterwards, those with a face that is said to be made neutral by a partly filled plane, or with a warning of a field, did no better than predicting no change, and those with a gap of over 6 eV were about 1.2 eV off. The work and the dipole are unchecked. About a fifth of the library was added after this comparison: most of its magnets, ordered alloys and semimetals, every crystal of over 24 atoms, and those with Pr, Nd or a noble gas.", "properties": {"valence offset": {"bar": "missed, with a mean error in a change of 0.92 eV, against a bar of 0.35 and 1.76 for predicting no change", "least_change_taken_as_resolved": "0.95 eV"}, "conduction offset": {"bar": "missed, with a mean error in a change of 0.70 eV, against a bar of 0.35 and 1.42 for predicting no change", "least_change_taken_as_resolved": "0.95 eV"}}}, "known_limit": "Our DFT code often warns that a k-mesh, which is shifted off Γ, lacks the crystal's symmetry. For 107 bulk crystals with that warning, the HSE06 gaps were within 0.1 eV of VASP's. Its effect on the slabs is untested.", "warnings": ["Nothing tests how far the two crystals would react in time, or whether this interface could be grown. Other faces, endings or oxygen contents can give very different values."], "caution": "Some of these results are doubtful; see the notes after them.", "substrate": {"formula": "CaCN2", "space_group": "R-3m", "lattice_lengths_A": [3.667, 3.667, 14.834], "face": "(11-20)", "cells_in_the_ending": 1, "outer_planes_before_relaxing": "CaCN₂, CaCN₂ at 1.8 Å", "on_the_relaxed_bare_face": "each element's outermost atom lies at a depth of 0.0 Å for C, 0.0 Å for N and 0.1 Å for Ca", "hse06_gap_eV": 4.85, "r2scan_rvv10_gap_without_spin_orbit_coupling_eV": 3.92, "spin_orbit_coupling_included": false, "bare_ionisation_energy_eV": 5.18, "bare_electron_affinity_eV": 0.32}, "film": {"formula": "YScO3", "space_group": "Pnma", "lattice_lengths_A": [5.715, 7.888, 5.417], "face": "(001)", "cells_in_the_ending": 1, "outer_planes_before_relaxing": "O₂, O at 0.3 Å, Y₂Sc₂ at 1.0 Å, O at 1.7 Å", "on_the_relaxed_bare_face": "each element's outermost atom lies at a depth of 0.0 Å for O, 0.6 Å for Y and 0.8 Å for Sc", "note": "The lattice lengths are the unstrained crystal's, and the bare levels the strained film's.", "hse06_gap_eV": 6.3, "r2scan_rvv10_gap_without_spin_orbit_coupling_eV": 5.03, "spin_orbit_coupling_included": true, "bare_ionisation_energy_eV": 6.64, "bare_electron_affinity_eV": 0.34}, "fit": "2 cells of YScO₃(001) on 3 of CaCN₂(11-20), with [1-10] along [4-40-1], in 94.2 Å² and 260 atoms; the film is strained by +3.9% and +0.6% in the plane and −1.6% along its normal", "values": {"valence_offset_eV": -0.48, "conduction_offset_eV": 0.97, "work_of_separation_J_per_m2": 1.47, "shortest_distance_across_A": 2.15, "interface_dipole_eV": 0.99, "alignment": "straddling (type I), with the lower conduction edge in CaCN₂ and the higher valence edge in CaCN₂"}, "standard_errors": {}, "definitions": {"valence_offset_eV": "The film's valence edge less the substrate's.", "conduction_offset_eV": "The film's conduction edge less the substrate's.", "work_of_separation_J_per_m2": "The energy to part the interface into two relaxed slabs, with the film still strained.", "shortest_distance_across_A": "The shortest distance between an atom of the substrate and one of the film.", "interface_dipole_eV": "How far joining raises the film's levels against the substrate's, from where a common vacuum level puts them."}, "search": ["the learned potential PET-MAD, with D3's dispersion, relaxed 32 placings, and has a work of separation of 1.55 J/m² for this one", "CaCN₂ ends, before relaxing and in one cell of its face, in CaCN₂, CaCN₂ at 1.8 Å", "YScO₃ ends, before relaxing and in one cell of its face, in O₂, O at 0.3 Å, Y₂Sc₂ at 1.0 Å, O at 1.7 Å"], "other_endings": [], "bonding": "shortest distance across 2.15 Å (O–Ca, the film's atom first); contacts within 1.17 times their covalent radii and 0.7 Å of both atoms' shortest: O–Ca 6.4 per nm² at 2.15–2.80 Å, Sc–N 4.2 per nm² at 2.41–2.60 Å, Y–N 5.3 per nm² at 2.48–2.94 Å, Y–C 2.1 per nm² at 2.77–2.96 Å, Sc–C 1.1 per nm² at 2.86 Å", "structure": {"cell_A": [[-7.879, 5.839, 0.0], [-8.258, -5.839, 0.0], [0.0, 0.0, 50.4]], "symbols": "Ca C N N Ca C N N Ca C N N Ca C N N Ca C N N Ca C N N Ca C N N Ca C N N Ca C N N Ca C N N Ca C N N Ca C N N Ca C N N Ca C N N Ca C N N Ca C N N Ca C N N Ca C N N Ca C N N Ca C N N Ca C N N Ca C N N Ca C N N Ca C N N Ca C N N Ca C N N Ca C N N Ca C N N Ca C N N Ca C N N O O O Y Sc Sc Y O O O O O O Y Sc Sc Y O O O O O O Y Sc Sc Y O O O O O O Y Sc Sc Y O O O O O O Y Sc Sc Y O O O O O O Y Sc Sc Y O O O O O O Y Sc Sc Y O O O O O O Y Sc Sc Y O O O O O O Y Sc Sc Y O O O O O O Y Sc Sc Y O O O O O O Y Sc Sc Y O O O O O O Y Sc Sc Y O O O O O O Y Sc Sc Y O O O O O O Y Sc Sc Y O O O", "substrate_atoms": 120, "positions_from_the_learned_potential_A": [[-6.62, 2.93, 7.54], [-8.05, 0.01, 7.39], [-7.01, 0.66, 7.39], [-3.71, -0.65, 7.41], [-5.37, 0.0, 9.1], [-9.31, 2.92, 9.23], [-8.2, 3.42, 9.22], [-10.43, 2.42, 9.23], [-6.62, 2.92, 11.07], [-8.07, 0.0, 11.02], [-6.94, 0.48, 11.02], [-3.82, -0.48, 11.03], [-5.38, 0.0, 12.88], [-9.32, 2.92, 12.88], [-8.19, 3.4, 12.88], [-10.45, 2.44, 12.88], [-6.63, 2.92, 14.71], [-8.07, 0.0, 14.71], [-6.94, 0.48, 14.71], [-3.82, -0.48, 14.71], [-5.38, 0.0, 16.55], [-9.32, 2.92, 16.55], [-8.19, 3.4, 16.55], [-10.45, 2.44, 16.55], [-6.63, 2.92, 18.38], [-8.07, 0.0, 18.38], [-6.94, 0.48, 18.38], [-3.82, -0.48, 18.38], [-5.32, -0.0, 20.17], [-9.39, 2.94, 20.28], [-8.26, 3.43, 20.25], [-10.5, 2.45, 20.32], [-6.72, 3.02, 21.99], [-7.92, 0.04, 21.98], [-6.84, 0.62, 22.09], [-3.55, -0.57, 21.9], [-10.37, 0.13, 23.68], [-9.7, 3.04, 24.21], [-8.61, 3.6, 24.34], [-10.77, 2.45, 24.12], [-9.5, -2.91, 7.54], [-2.67, 0.01, 7.39], [-1.63, 0.66, 7.39], [-14.47, -0.65, 7.41], [-16.13, 0.0, 9.1], [-12.19, -2.92, 9.23], [-11.08, -2.42, 9.22], [-5.05, 2.42, 9.23], [-9.5, -2.92, 11.07], [-2.69, 0.0, 11.02], [-1.56, 0.48, 11.02], [-14.58, -0.48, 11.03], [-0.0, 0.0, 12.88], [-3.94, 2.92, 12.88], [-11.07, -2.44, 12.88], [-5.07, 2.44, 12.88], [-9.51, -2.92, 14.71], [-2.69, 0.0, 14.71], [-1.56, 0.48, 14.71], [-14.58, -0.48, 14.71], [-0.0, 0.0, 16.55], [-3.94, 2.92, 16.55], [-11.07, -2.44, 16.55], [-5.07, 2.44, 16.55], [-9.51, -2.92, 18.38], [-2.69, 0.0, 18.38], [-1.56, 0.48, 18.38], [-14.58, -0.48, 18.38], [-8.23, -5.8, 20.18], [-12.2, -2.92, 20.31], [-11.07, -2.46, 20.33], [-5.08, 2.45, 20.31], [-9.58, -2.99, 22.2], [-2.43, -0.08, 22.05], [-1.32, 0.42, 22.19], [-14.44, -0.46, 21.84], [-4.97, 0.31, 23.56], [-4.49, 3.04, 24.02], [-3.44, 2.43, 23.83], [-5.59, 3.56, 24.24], [-12.0, 2.93, 7.54], [-13.43, 0.01, 7.39], [-12.39, 0.66, 7.39], [-9.09, -0.65, 7.41], [-10.75, 0.0, 9.1], [-6.81, -2.92, 9.23], [-5.7, -2.42, 9.22], [-7.93, -3.42, 9.23], [-12.0, 2.92, 11.07], [-13.45, 0.0, 11.02], [-12.32, 0.48, 11.02], [-9.2, -0.48, 11.03], [-10.76, 0.0, 12.88], [-6.82, -2.92, 12.88], [-5.69, -2.44, 12.88], [-7.95, -3.4, 12.88], [-4.13, -2.92, 14.71], [-13.45, 0.0, 14.71], [-12.32, 0.48, 14.71], [-9.2, -0.48, 14.71], [-10.76, 0.0, 16.55], [-6.82, -2.92, 16.55], [-5.69, -2.44, 16.55], [-7.95, -3.4, 16.55], [-4.13, -2.92, 18.38], [-13.45, 0.0, 18.38], [-12.32, 0.48, 18.38], [-9.2, -0.48, 18.38], [-10.72, -0.0, 20.17], [-6.87, -2.88, 20.31], [-5.74, -2.41, 20.31], [-8.0, -3.37, 20.34], [-4.26, -2.91, 22.19], [-13.3, -0.02, 21.96], [-12.18, 0.45, 22.09], [-9.01, -0.51, 21.86], [-15.63, -0.16, 23.9], [-7.11, -2.03, 24.15], [-5.89, -1.86, 24.1], [-8.31, -2.28, 24.3], [-4.84, 2.58, 42.97], [-9.49, -3.22, 43.01], [-7.05, 4.33, 42.68], [-3.03, 1.56, 42.31], [-9.23, -1.38, 42.24], [-13.33, -1.39, 42.22], [-7.1, 2.09, 42.2], [-3.19, -0.76, 41.93], [-5.76, 0.53, 41.18], [-8.65, 0.58, 41.22], [-5.57, 3.56, 40.5], [-8.67, 3.6, 40.48], [-3.09, 2.13, 40.25], [-7.25, -0.75, 39.78], [-9.32, -4.09, 39.58], [-5.13, 1.73, 39.58], [-11.24, -1.53, 39.46], [-7.15, 1.43, 38.9], [-4.56, -0.0, 38.56], [-1.72, 0.01, 38.57], [-4.51, 2.91, 37.94], [-9.85, -2.91, 37.93], [-7.05, 4.36, 37.62], [-3.09, 1.4, 37.05], [-9.25, -1.14, 36.93], [-13.28, -1.14, 36.93], [-7.14, 2.17, 36.8], [-3.19, -0.8, 36.24], [-5.72, 0.65, 35.92], [-8.64, 0.64, 35.93], [-5.63, 3.57, 35.28], [-8.55, 3.56, 35.27], [-3.09, 2.12, 34.95], [-7.23, -0.75, 34.38], [-9.34, -4.06, 34.26], [-5.12, 1.78, 34.26], [-11.25, -1.52, 34.14], [-7.15, 1.44, 33.57], [-4.61, -0.01, 33.25], [-1.69, 0.0, 33.26], [-4.51, 2.91, 32.61], [-9.85, -2.91, 32.6], [-7.05, 4.36, 32.29], [-3.09, 1.4, 31.72], [-9.25, -1.14, 31.6], [-13.28, -1.14, 31.6], [-7.14, 2.17, 31.47], [-3.19, -0.8, 30.91], [-5.72, 0.65, 30.59], [-8.64, 0.64, 30.59], [-5.62, 3.57, 29.93], [-8.52, 3.52, 29.98], [-3.1, 2.11, 29.62], [-7.16, -0.73, 29.08], [-9.38, -4.06, 28.96], [-5.12, 1.8, 28.87], [-11.3, -1.53, 28.76], [-7.17, 1.48, 28.24], [-4.86, -0.17, 28.17], [-1.57, -0.11, 28.12], [-4.4, 2.99, 27.27], [-9.79, -2.89, 27.25], [-7.07, 4.34, 26.84], [-2.99, 1.62, 26.09], [-9.16, -1.02, 26.31], [-13.3, -0.99, 26.18], [-7.26, 2.1, 26.08], [-3.24, -0.59, 25.86], [-5.57, 0.85, 25.58], [-8.88, 0.73, 25.41], [-5.03, -3.26, 42.97], [-9.3, 2.62, 43.01], [-7.24, -1.51, 42.68], [-11.1, 1.56, 42.31], [-9.04, 4.46, 42.24], [-5.26, -1.39, 42.22], [-7.29, -3.75, 42.2], [-11.26, -0.76, 41.93], [-13.83, 0.53, 41.18], [-8.84, -5.26, 41.22], [-5.76, -2.28, 40.5], [-8.86, -2.24, 40.48], [-11.16, 2.13, 40.25], [-7.06, 5.09, 39.78], [-9.13, 1.75, 39.58], [-13.2, 1.73, 39.58], [-3.18, -1.53, 39.46], [-7.34, -4.41, 38.9], [-12.63, -0.0, 38.56], [-9.79, 0.01, 38.57], [-4.7, -2.93, 37.94], [-9.66, 2.92, 37.93], [-7.24, -1.48, 37.62], [-11.16, 1.4, 37.05], [-9.06, 4.7, 36.93], [-5.21, -1.14, 36.93], [-7.33, -3.67, 36.8], [-11.25, -0.8, 36.24], [-13.79, 0.65, 35.92], [-8.83, -5.2, 35.93], [-5.82, -2.27, 35.28], [-8.74, -2.28, 35.27], [-11.16, 2.12, 34.95], [-7.05, 5.08, 34.38], [-9.15, 1.78, 34.26], [-13.18, 1.78, 34.26], [-3.19, -1.52, 34.14], [-7.34, -4.4, 33.57], [-12.68, -0.01, 33.25], [-9.76, 0.0, 33.26], [-4.7, -2.93, 32.61], [-9.66, 2.92, 32.6], [-7.24, -1.48, 32.29], [-11.16, 1.4, 31.72], [-9.06, 4.7, 31.6], [-5.21, -1.14, 31.6], [-7.33, -3.67, 31.47], [-11.25, -0.8, 30.91], [-13.79, 0.65, 30.59], [-8.83, -5.2, 30.59], [-5.83, -2.31, 30.0], [-8.71, -2.29, 29.96], [-11.17, 2.12, 29.61], [-7.1, 5.05, 29.01], [-9.13, 1.79, 28.95], [-13.21, 1.78, 28.95], [-3.22, -1.53, 28.81], [-7.35, -4.42, 28.33], [-12.7, 0.04, 27.88], [-9.78, 0.01, 27.97], [-4.76, -2.93, 27.25], [-9.68, 2.96, 27.29], [-7.24, -1.48, 26.96], [-11.14, 1.43, 26.49], [-9.15, 4.83, 26.34], [-5.22, -1.0, 26.37], [-7.41, -3.75, 26.28], [-11.24, -0.68, 25.6], [-13.99, 0.67, 25.28], [-9.08, -5.04, 25.49]], "relaxed_positions_A": [[-6.62, 2.93, 7.54], [-8.05, 0.01, 7.39], [-7.01, 0.66, 7.39], [-3.71, -0.65, 7.41], [-5.37, 0.0, 9.1], [-9.31, 2.92, 9.23], [-8.2, 3.42, 9.22], [-10.43, 2.42, 9.23], [-6.62, 2.92, 11.07], [-8.07, 0.0, 11.02], [-6.94, 0.48, 11.02], [-3.82, -0.48, 11.03], [-5.38, 0.0, 12.88], [-9.32, 2.92, 12.88], [-8.19, 3.4, 12.88], [-10.45, 2.44, 12.88], [-6.63, 2.92, 14.71], [-8.07, 0.0, 14.71], [-6.94, 0.48, 14.71], [-3.82, -0.48, 14.71], [-5.38, 0.0, 16.55], [-9.32, 2.92, 16.55], [-8.19, 3.4, 16.55], [-10.45, 2.44, 16.55], [-6.63, 2.92, 18.38], [-8.07, 0.0, 18.38], [-6.94, 0.48, 18.38], [-3.82, -0.48, 18.38], [-5.34, -0.01, 20.18], [-9.38, 2.92, 20.24], [-8.25, 3.41, 20.21], [-10.5, 2.43, 20.27], [-6.73, 3.01, 22.01], [-7.89, 0.04, 21.93], [-6.8, 0.61, 22.07], [-3.55, -0.6, 21.82], [-10.33, 0.12, 23.66], [-9.67, 3.03, 24.11], [-8.58, 3.58, 24.22], [-10.75, 2.45, 24.05], [-9.5, -2.91, 7.54], [-2.67, 0.01, 7.39], [-1.63, 0.66, 7.39], [-14.47, -0.65, 7.41], [-16.13, 0.0, 9.1], [-12.19, -2.92, 9.23], [-11.08, -2.42, 9.22], [-5.05, 2.42, 9.23], [-9.5, -2.92, 11.07], [-2.69, 0.0, 11.02], [-1.56, 0.48, 11.02], [-14.58, -0.48, 11.03], [0.0, 0.0, 12.88], [-3.94, 2.92, 12.88], [-11.07, -2.44, 12.88], [-5.07, 2.44, 12.88], [-9.51, -2.92, 14.71], [-2.69, 0.0, 14.71], [-1.56, 0.48, 14.71], [-14.58, -0.48, 14.71], [0.0, 0.0, 16.55], [-3.94, 2.92, 16.55], [-11.07, -2.44, 16.55], [-5.07, 2.44, 16.55], [-9.51, -2.92, 18.38], [-2.69, 0.0, 18.38], [-1.56, 0.48, 18.38], [-14.58, -0.48, 18.38], [-8.25, -5.82, 20.18], [-12.21, -2.92, 20.28], [-11.07, -2.46, 20.29], [-5.09, 2.45, 20.28], [-9.6, -3.01, 22.22], [-2.44, -0.11, 21.98], [-1.33, 0.4, 22.13], [-14.43, -0.47, 21.78], [-4.89, 0.27, 23.58], [-4.47, 3.05, 23.95], [-3.42, 2.43, 23.76], [-5.56, 3.58, 24.17], [-12.0, 2.93, 7.54], [-13.43, 0.01, 7.39], [-12.39, 0.66, 7.39], [-9.09, -0.65, 7.41], [-10.75, 0.0, 9.1], [-6.81, -2.92, 9.23], [-5.7, -2.42, 9.22], [-7.93, -3.42, 9.23], [-12.0, 2.92, 11.07], [-13.45, 0.0, 11.02], [-12.32, 0.48, 11.02], [-9.2, -0.48, 11.03], [-10.76, 0.0, 12.88], [-6.82, -2.92, 12.88], [-5.69, -2.44, 12.88], [-7.95, -3.4, 12.88], [-4.13, -2.92, 14.71], [-13.45, 0.0, 14.71], [-12.32, 0.48, 14.71], [-9.2, -0.48, 14.71], [-10.76, 0.0, 16.55], [-6.82, -2.92, 16.55], [-5.69, -2.44, 16.55], [-7.95, -3.4, 16.55], [-4.13, -2.92, 18.38], [-13.45, 0.0, 18.38], [-12.32, 0.48, 18.38], [-9.2, -0.48, 18.38], [-10.73, -0.01, 20.18], [-6.87, -2.9, 20.27], [-5.74, -2.42, 20.24], [-8.0, -3.39, 20.3], [-4.29, -2.93, 22.19], [-13.3, -0.03, 21.92], [-12.17, 0.43, 22.06], [-8.98, -0.5, 21.78], [-15.59, -0.18, 23.9], [-7.12, -2.03, 24.07], [-5.9, -1.89, 24.0], [-8.32, -2.26, 24.25], [-4.84, 2.59, 42.92], [-9.49, -3.21, 42.96], [-7.06, 4.34, 42.63], [-3.04, 1.57, 42.26], [-9.23, -1.36, 42.19], [-13.34, -1.38, 42.17], [-7.11, 2.1, 42.15], [-3.2, -0.75, 41.88], [-5.77, 0.55, 41.13], [-8.66, 0.59, 41.17], [-5.57, 3.57, 40.45], [-8.68, 3.61, 40.43], [-3.1, 2.15, 40.2], [-7.25, -0.74, 39.73], [-9.33, -4.08, 39.53], [-5.14, 1.74, 39.53], [-11.25, -1.52, 39.41], [-7.16, 1.44, 38.85], [-4.56, 0.01, 38.51], [-1.73, 0.02, 38.52], [-4.52, 2.92, 37.89], [-9.86, -2.9, 37.88], [-7.06, 4.37, 37.57], [-3.1, 1.41, 37.0], [-9.25, -1.13, 36.88], [-13.29, -1.13, 36.88], [-7.15, 2.18, 36.76], [-3.19, -0.79, 36.19], [-5.73, 0.66, 35.87], [-8.65, 0.65, 35.88], [-5.64, 3.58, 35.23], [-8.55, 3.57, 35.22], [-3.1, 2.13, 34.9], [-7.24, -0.74, 34.33], [-9.35, -4.05, 34.21], [-5.12, 1.79, 34.21], [-11.26, -1.51, 34.09], [-7.15, 1.45, 33.52], [-4.62, 0.0, 33.2], [-1.7, 0.02, 33.21], [-4.52, 2.92, 32.56], [-9.86, -2.9, 32.55], [-7.06, 4.37, 32.24], [-3.1, 1.41, 31.67], [-9.25, -1.13, 31.55], [-13.29, -1.13, 31.55], [-7.15, 2.18, 31.42], [-3.19, -0.79, 30.86], [-5.73, 0.66, 30.54], [-8.65, 0.65, 30.54], [-5.63, 3.58, 29.87], [-8.54, 3.54, 29.91], [-3.1, 2.12, 29.56], [-7.17, -0.72, 29.04], [-9.38, -4.05, 28.92], [-5.12, 1.81, 28.82], [-11.3, -1.52, 28.73], [-7.18, 1.49, 28.19], [-4.84, -0.15, 28.11], [-1.62, -0.08, 28.02], [-4.41, 3.01, 27.22], [-9.78, -2.88, 27.18], [-7.09, 4.36, 26.76], [-2.98, 1.62, 26.06], [-9.16, -1.02, 26.28], [-13.28, -0.99, 26.14], [-7.28, 2.1, 26.04], [-3.27, -0.58, 25.7], [-5.6, 0.86, 25.53], [-8.89, 0.74, 25.36], [-5.03, -3.25, 42.92], [-9.3, 2.63, 42.96], [-7.25, -1.5, 42.63], [-11.1, 1.57, 42.26], [-9.04, 4.47, 42.19], [-5.27, -1.38, 42.17], [-7.3, -3.74, 42.15], [-11.27, -0.75, 41.88], [-13.84, 0.55, 41.13], [-8.85, -5.25, 41.17], [-5.76, -2.27, 40.45], [-8.87, -2.23, 40.43], [-11.16, 2.15, 40.2], [-7.06, 5.1, 39.73], [-9.14, 1.76, 39.53], [-13.21, 1.74, 39.53], [-3.18, -1.52, 39.41], [-7.35, -4.4, 38.85], [-12.63, 0.01, 38.51], [-9.8, 0.02, 38.52], [-4.71, -2.92, 37.89], [-9.67, 2.94, 37.88], [-7.25, -1.47, 37.57], [-11.17, 1.41, 37.0], [-9.06, 4.71, 36.88], [-5.22, -1.13, 36.88], [-7.34, -3.66, 36.76], [-11.26, -0.79, 36.19], [-13.8, 0.66, 35.87], [-8.84, -5.19, 35.88], [-5.83, -2.26, 35.23], [-8.74, -2.27, 35.22], [-11.17, 2.13, 34.9], [-7.05, 5.1, 34.33], [-9.16, 1.79, 34.21], [-13.19, 1.79, 34.21], [-3.19, -1.51, 34.09], [-7.34, -4.39, 33.52], [-12.68, 0.0, 33.2], [-9.77, 0.02, 33.21], [-4.71, -2.92, 32.56], [-9.67, 2.94, 32.55], [-7.25, -1.47, 32.24], [-11.17, 1.41, 31.67], [-9.06, 4.71, 31.55], [-5.22, -1.13, 31.55], [-7.34, -3.66, 31.42], [-11.26, -0.79, 30.86], [-13.8, 0.66, 30.54], [-8.84, -5.19, 30.54], [-5.83, -2.3, 29.94], [-8.73, -2.28, 29.89], [-11.17, 2.11, 29.54], [-7.1, 5.06, 28.95], [-9.14, 1.8, 28.91], [-13.21, 1.79, 28.91], [-3.22, -1.53, 28.79], [-7.36, -4.42, 28.27], [-12.69, 0.04, 27.82], [-9.78, 0.02, 27.92], [-4.76, -2.91, 27.19], [-9.68, 2.96, 27.22], [-7.24, -1.47, 26.91], [-11.15, 1.44, 26.45], [-9.18, 4.83, 26.27], [-5.23, -1.0, 26.34], [-7.43, -3.74, 26.23], [-11.24, -0.69, 25.54], [-13.98, 0.68, 25.24], [-9.08, -5.04, 25.42]], "largest_force_eV_per_A": 0.073}, "notes_on_the_results": {"warnings": ["The joined cell has rearranged, moving an atom of N in CaCN₂ by 1.3 Å, and another search could end elsewhere."]}, "run_times": ["structure search with the learned potential PET-MAD and D3 (260 atoms): 995 s on 16 vCPUs (AMD EPYC).", "r²SCAN+rVV10 potentials and edges of a bulk crystal in our DFT code, 2 runs (4 to 20 atoms): 5 to 13 s each on 16 vCPUs (AMD EPYC).", "HSE06 band edges of a bulk crystal in our DFT code (4 atoms): 8 s on 16 vCPUs (Intel Xeon).", "HSE06 band edges of a bulk crystal in our DFT code (20 atoms): 14 s on 60 vCPUs (AMD EPYC).", "r²SCAN+rVV10 relaxation of a slab in our DFT code, 3 runs (120 to 260 atoms): 88 to 1,096 s each on 16 vCPUs (AMD EPYC).", "r²SCAN+rVV10 single point of a slab in our DFT code, 3 runs (120 to 260 atoms): 41 to 167 s each on 16 vCPUs (AMD EPYC)."]}